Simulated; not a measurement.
{"property": "local vibrational modes of a defect", "host": "diamond", "formula": "C", "defect": "Al on a site of C paired with an interstitial C", "symbol": "Al_C–C_i", "charge": "-2", "space_group_of_the_host": "Fd-3m", "series": ["Local modes of an interstitial C paired with another defect, in diamond", "Local modes of Al_C–C_i in diamond, by charge", "Local modes of Al_C–C_i(-2) across hosts"], "method": "Every value is calculated by DFT, and not measured, in the plane-wave PAW program VASP 6.6.1, and is in the meta-GGA r²SCAN unless it's under another method's name. The cell has 96 sites, on the lattice of r²SCAN in our DFT code, with one mean-value k-point, a cutoff of 500 eV and the PAW files Al and C_GW_new. Its charge has a uniform background, and its forces no correction for that. Each run began with a rough one in PBEsol, from neutral atoms, whose mismatch in charge can set off a BRMIX warning there. The form and spin that it starts from were the lowest at this charge in HSE06, in a search of many sites, shapes and spins in our DFT code, on an earlier build, in which this charge is stable for some Fermi levels. That leaves out states whose carrier spreads into the host's bands. Such a search misses a lower form in about 4% of cases. r²SCAN relaxed that start, and moved the light atom (C#1) by ±0.02 Å along three axes. The other force constants began as the perfect supercell's in r²SCAN, with guessed springs for new bonds. Those that a local mode needs were then calculated, by further moves along it, until at least 95% of it lay along calculated moves. That analysis is by our own code. To compare methods, the screened hybrid HSE06 and the GGAs PBEsol and RPBE were each set to relax the defect in that cell, and to move it there along the highest of those modes, up to three (only the highest of a degenerate set), allowing for a small change in their shape. All keep that one lattice. Each method's own would change its values. There is no dispersion term, spin–orbit coupling, temperature or zero-point expansion of the lattice.", "lab_check": "For modes of heavier atoms, r²SCAN passed a check against 45 measured lines in semiconductors, with none in an oxide. It found no mode for one. Its harmonic values of the rest were 2.0% off on average and 9% at worst, and its changes between defects in one host were 8% off, with the right sign in 269 of the 270 that were over 3%. HSE06 was about 2% off, and PBEsol and RPBE 3 to 4% too low. Over both H and heavier atoms, 45 isotope shifts were 4.6% off. Most of the measured lines were read in abstracts, reviews and tables, and no mode in a gap of the host's bands was among them.", "known_error": "In 95 defects in oxides, nitrides and other crystals with wide gaps, a cell of about twice this size changed local modes by 0.5% on average and 2.6% at most, but for one that relaxed otherwise. A 2×2×2 k-mesh changed those of about 120 defects by 0.2% on average and 3% at most. Harder PAW files at 950 eV changed 115 defects' modes by 0.5% on average and 7% at most. Moving every atom changed three defects' by at most 0.2%. A mode near a band's edge can count as local in one cell and not in another, and one can be missed if it's weakly localised, above all in a gap, or if it lies mostly on a displaced neighbour. Under 1,000 cm⁻¹ HSE06's values, which come from its forces, are now and then rough. ", "definitions": "A local mode here lies outside the perfect crystal's phonon bands (over 1% above their top, or in a gap and 2.5% clear of them), and has at least 30% of its kinetic energy on the light atoms and their neighbours. The defect's other atoms may have modes of their own, which are given apart, and only where they were calculated and lie over 2% above the bands. The point group is that of the atoms within about 3 Å of the defect, to 0.05 Å. Modes that it makes degenerate are given as one, at their mean, since the cell's shape and its k-points can split them, and can lower the point group too. Wavenumbers are harmonic unless they're called anharmonic, and are for each element's commonest isotope. Whether a mode shows in infrared absorption or Raman scattering isn't calculated. A light atom's force constants and own wavenumbers are with every other atom held, along its three principal axes, and aren't lines of a spectrum. Its quartiles are those of the wavenumbers among which its kinetic energy along that axis is shared once all atoms move. Inside the host's bands these are rough, since they rest mostly on the perfect crystal's force constants, and are no sharp lines. A small v is a vacancy.", "structure_in_r²SCAN": {"shape": "One Al lies on a 4-fold site of C, with 5 C at 1.79 to 2.02 Å. One C lies 0.68 Å from a 4-fold site of C, with 3 C at 1.32 to 1.39 Å. Those two atoms are 2.40 Å apart. Of the host's other atoms, these have drawn apart: C–C from 1.54 to 2.38 Å and C–C from 1.54 to 2.16 Å.", "point_group": "Cs", "atoms_Å": {"C#1": "0.000 0.000 0.000", "C#2": "-0.232 -1.273 -0.269", "C#3": "0.932 0.425 0.931", "C#4": "-0.856 0.717 -0.833", "Al#5": "-1.610 -0.705 -1.630", "C#6": "-0.011 1.269 -1.843", "C#7": "-1.848 1.297 -0.005", "C#8": "0.872 -1.796 -1.002", "C#9": "-0.984 -1.771 0.849"}, "largest_force_left_eV/Å": 0.007}, "electrons_in_r²SCAN": {"net_spin_μB": 1, "moments_in_the_atoms'_spheres_μB": {"C#1": 0.49}, "least_gap_within_one_spin_at_the_k_point_eV": 1.77, "energies_of_other_net_spins_above_it_unrelaxed_eV": {"3 μB": 2.72}}, "top_of_the_host's_phonon_bands_in_r²SCAN": "1349 cm⁻¹, from the force constants of a perfect cell of 216 sites.", "local_modes": [{"r²SCAN_wavenumber_cm⁻¹": 1850, "degeneracy": 1, "lies": "37% above the host's phonon bands", "motion": "It mainly stretches C#2–C#1.", "shares_of_its_kinetic_energy": {"C#1": 0.52, "C#2": 0.44, "C#3": 0.03}, "moves_for_a_longest_of_1": {"C#1": "0.26 0.92 0.28", "C#2": "-0.07 -0.91 -0.15", "C#3": "-0.16 -0.10 -0.17", "C#8": "-0.05 0.05 0.02"}, "changes_of_bonds_with_those_moves": {"C#1–C#2": 1.91, "C#1–C#3": -0.9, "C#1–C#4": -0.15}, "direction_of_C#1's_move": "22° from a ⟨100⟩ direction", "isotopes_in_r²SCAN": [{"change": "¹³C in place of ¹²C at C#1", "wavenumber_cm⁻¹": 1814, "shift_cm⁻¹": -36.6}, {"change": "¹³C in place of ¹²C at C#2", "wavenumber_cm⁻¹": 1819, "shift_cm⁻¹": -30.9}], "by_method_cm⁻¹": {"r²SCAN": 1850, "HSE06": 1860, "PBEsol": 1821, "RPBE": 1825}, "methods'_range_as_%_of_their_mean": 2.1}, {"r²SCAN_wavenumber_cm⁻¹": 1610, "degeneracy": 1, "lies": "19% above the host's phonon bands", "shares_of_its_kinetic_energy": {"C#1": 0.53, "C#4": 0.26, "C#3": 0.17}, "moves_for_a_longest_of_1": {"C#1": "0.66 -0.38 0.64", "C#2": "0.01 0.16 0.06", "C#3": "-0.40 -0.11 -0.40", "C#4": "-0.44 0.44 -0.34", "C#7": "0.05 -0.06 -0.03"}, "changes_of_bonds_with_those_moves": {"C#1–C#2": -0.29, "C#1–C#3": -1.33, "C#1–C#4": 1.69}, "direction_of_C#1's_move": "13° from a ⟨111⟩ direction", "isotopes_in_r²SCAN": [{"change": "¹³C in place of ¹²C at C#1", "wavenumber_cm⁻¹": 1577, "shift_cm⁻¹": -32.6}], "by_method_cm⁻¹": {"r²SCAN": 1610, "HSE06": 1629, "PBEsol": 1596, "RPBE": 1598}, "methods'_range_as_%_of_their_mean": 2.1}, {"r²SCAN_wavenumber_cm⁻¹": 1500, "degeneracy": 1, "lies": "11% above the host's phonon bands", "motion": "It's mostly a motion of other atoms, with under a tenth of its kinetic energy on C#1.", "shares_of_its_kinetic_energy": {"C#4": 0.42, "C#7": 0.23, "C#6": 0.15, "C#2": 0.09, "C#8": 0.03, "C#9": 0.03}, "moves_for_a_longest_of_1": {"C#1": "-0.07 0.03 -0.06", "C#2": "-0.33 -0.06 0.32", "C#3": "0.06 0.03 0.07", "C#4": "-0.67 0.08 0.74", "C#6": "0.31 0.31 -0.41", "C#7": "0.50 -0.39 -0.38", "C#8": "0.21 -0.11 -0.15", "C#9": "0.14 0.10 -0.20"}, "changes_of_bonds_with_those_moves": {"C#1–C#3": 0.17}, "by_method_cm⁻¹": {"r²SCAN": 1500, "HSE06": 1517, "PBEsol": 1485, "RPBE": 1489}, "methods'_range_as_%_of_their_mean": 2.1}, {"r²SCAN_wavenumber_cm⁻¹": 1465, "degeneracy": 1, "lies": "9% above the host's phonon bands", "motion": "It's mostly a motion of other atoms, with under a tenth of its kinetic energy on C#1.", "shares_of_its_kinetic_energy": {"C#2": 0.39, "C#8": 0.25, "C#9": 0.14, "C#4": 0.07, "C#7": 0.06}, "moves_for_a_longest_of_1": {"C#1": "-0.03 -0.14 -0.08", "C#2": "0.73 -0.11 -0.67", "C#3": "0.14 0.07 0.11", "C#4": "-0.31 0.22 0.21", "C#6": "0.11 0.11 -0.14", "C#7": "0.27 -0.24 -0.18", "C#8": "-0.62 0.36 0.36", "C#9": "-0.25 -0.23 0.48"}, "changes_of_bonds_with_those_moves": {"C#1–C#3": 0.3, "C#1–C#4": 0.18}}, {"r²SCAN_wavenumber_cm⁻¹": 1399, "degeneracy": 1, "lies": "4% above the host's phonon bands", "motion": "It's mostly a motion of other atoms, with under a tenth of its kinetic energy on C#1.", "shares_of_its_kinetic_energy": {"C#4": 0.24, "C#3": 0.18, "C#6": 0.14, "C#2": 0.1, "C#9": 0.07, "C#1": 0.04, "C#7": 0.03}, "moves_for_a_longest_of_1": {"C#1": "-0.14 -0.34 -0.13", "C#2": "-0.12 -0.61 0.20", "C#3": "0.56 0.35 0.58", "C#4": "-0.16 0.89 -0.44", "Al#5": "-0.02 -0.05 -0.02", "C#6": "-0.17 -0.51 0.54", "C#7": "0.26 -0.27 -0.02", "C#8": "-0.04 0.15 0.06", "C#9": "0.13 0.32 -0.40"}, "changes_of_bonds_with_those_moves": {"C#1–C#2": 0.19, "C#1–C#3": 1.16, "C#1–C#4": 0.82}, "isotopes_in_r²SCAN": [{"change": "¹³C in place of ¹²C at C#1", "wavenumber_cm⁻¹": 1397, "shift_cm⁻¹": -2.1}]}], "light_atoms_in_r²SCAN": [{"atom": "C#1", "neighbours_Å": {"C#2": 1.322, "C#3": 1.384, "C#4": 1.393}, "principal_axes": [{"axis": "-0.26 -0.93 -0.27", "force_constant_eV/Å²": 94.2, "own_wavenumber_cm⁻¹": 1461, "quartiles_cm⁻¹": [720, 1850, 1850]}, {"axis": "0.66 -0.38 0.65", "force_constant_eV/Å²": 73.0, "own_wavenumber_cm⁻¹": 1286, "quartiles_cm⁻¹": [690, 1610, 1610]}, {"axis": "0.70 0.02 -0.71", "force_constant_eV/Å²": 14.8, "own_wavenumber_cm⁻¹": 579, "quartiles_cm⁻¹": [440, 510, 640]}]}], "bonds_by_method_Å": {"C#1–C#2": {"r²SCAN": 1.322, "HSE06": 1.324, "PBEsol": 1.327, "RPBE": 1.328}}, "host_crystal": {"primitive_cell_Å": ["0.0000 1.7799 -1.7799", "-1.7799 -1.7799 0.0000", "0.0000 1.7799 1.7799"], "supercell_matrices": {"96 sites": [[2, 4, 4], [0, 4, 1], [-2, 0, 3]]}}, "run_times": ["r²SCAN relaxation, force constants and local modes, in VASP, in the small cell (97 atoms): 2,596 s on 16 vCPUs (AMD EPYC).", "HSE06 relaxation and displacements, in VASP, in the small cell (97 atoms): 1,506 s on 32 vCPUs (Intel Xeon).", "PBEsol relaxation and displacements, in VASP, in the small cell (97 atoms): 378 s on 16 vCPUs (AMD EPYC).", "RPBE relaxation and displacements, in VASP, in the small cell (97 atoms): 395 s on 16 vCPUs (AMD EPYC).", "r²SCAN single point at another spin, in VASP, in the small cell (97 atoms): 165 s on 16 vCPUs (AMD EPYC)."]}